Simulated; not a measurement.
{"material": "P-6m2 WC(10-10) on R-3m MgCN₂(01-12)", "family": "metals on semiconductors and insulators", "design": {"substrate": "MgCN2", "film": "WC", "fit": 1}, "method": "One abrupt interface between two stoichiometric slabs in vacuum, at 0 K, with the film strained to the substrate. Indices are on the axes of each space group's standard setting. Each crystal was relaxed beforehand in r²SCAN+rVV10 in VASP. The learned potential PET-MAD ranked its faces and endings, and with D3 chose the arrangement, and but for magnetic metals and some other magnets set the film's thinning and inner displacements and each slab's far face, which DFT holds as they are. r²SCAN+rVV10 in our DFT code (PAW, 480 eV, dipole correction) relaxed up to 6 Å on each side of the interface, and the same atoms of each slab alone, for up to three pairs of endings. The values are those of the pair with the highest work of separation less the cost of its two cuts, which is the potential's less what the bare slabs gain in DFT. Band edges are those of the unstrained bulk crystals in HSE06, plus any spin–orbit shift from r²SCAN in VASP, lined up by the atoms' potentials in each slab's middle, and followed to the interface along any field there.", "check_against_measurements": {"summary": "The barriers were compared with published measurements on 249 pairs, whatever face was measured and with a pair's two barriers related by its measured gap, and were 0.45 eV off for electrons and 0.53 for holes (root mean square), with the largest misses on wide gaps. Their differences between two substrates under one metal beat predicting none, though for electrons only narrowly without the gaps of over 5 eV, but those between two metals on one substrate didn't: they were 0.44 eV off against 0.38, though 70% of those measured at 0.2 eV or more had the right sign. The works were compared with those of 62 pairs, mostly from liquid drops on ceramics or glass and then raised by 28% (the median by which the solid metals' calculated surface energies exceed their liquids' measured surface tensions), and were 0.76 J/m² too high on average, most of all on nitrides, SiC and diamond, and their differences were worse than predicting none (1.04 against 0.54 J/m²). The dipole is unchecked. Where two metals' barriers were calculated to differ by 0.65 eV or more, the measured difference was typically a third of that, so a ranking of metals is the calculation's, and may not hold in real contacts. The 25 electron barriers that were calculated at 0.6 eV or less, with 1.5 eV or more for holes, were 0.5 eV too low on average. About a fifth of the library was added after this comparison: most of its magnets, ordered alloys and semimetals, every crystal of over 24 atoms, and those with Pr, Nd or a noble gas. Eleven electron barriers with those metals, seven of them Cr's, were then 0.77 eV off, or 0.43 without Cr on BN, which was 2.2 eV too low. Three more were stopped unfinished.", "properties": {"electron barrier": {"bar": "missed, with an error in a change of substrate of 0.63 eV, against a bar of 0.40 and 1.31 for predicting no change", "least_change_taken_as_resolved": "0.65 eV"}, "hole barrier": {"bar": "missed, with an error in a change of substrate of 0.80 eV, against a bar of 0.40 and 1.71 for predicting no change", "least_change_taken_as_resolved": "0.8 eV"}}, "failed": {"a barrier's change between two metals on one substrate": "an error of 0.44 eV, against a bar of 0.40 and 0.38 for predicting no change", "work of separation": "an error in a change of 1.04 J/m², against a bar of 0.45 and 0.54 for predicting no change"}}, "known_limit": "Against measurements of liquid metals on crystals with a gap, this method's works of separation did worse than predicting no change. They are those of ideal, clean faces, and can be many times the measured ones, above all on diamond, SiC and nitrides. Our DFT code often warns that a k-mesh, which is shifted off Γ, lacks the crystal's symmetry. For 107 bulk crystals with that warning, the HSE06 gaps were within 0.1 eV of VASP's. Its effect on the slabs is untested.", "warnings": ["Nothing tests how far the two crystals would react in time, or whether this interface could be grown. Other faces, endings or oxygen contents can give very different values."], "substrate": {"formula": "MgCN2", "space_group": "R-3m", "lattice_lengths_A": [3.243, 3.243, 14.116], "face": "(01-12)", "cells_in_the_ending": 1, "outer_planes_before_relaxing": "N, MgC at 0.5 Å, N at 0.9 Å, N at 2.6 Å", "on_the_relaxed_bare_face": "each element's outermost atom lies at a depth of 0.0 Å for N, 0.3 Å for C and 0.5 Å for Mg", "hse06_gap_eV": 5.03, "r2scan_rvv10_gap_without_spin_orbit_coupling_eV": 4.21, "spin_orbit_coupling_included": false, "bare_ionisation_energy_eV": 6.16, "bare_electron_affinity_eV": 1.13}, "film": {"formula": "WC", "space_group": "P-6m2", "lattice_lengths_A": [2.905, 2.905, 2.833], "face": "(10-10)", "cells_in_the_ending": 1, "outer_planes_before_relaxing": "C, W at 0.8 Å, C at 2.5 Å", "on_the_relaxed_bare_face": "each element's outermost atom lies at a depth of 0.0 Å for C and 0.6 Å for W", "note": "The lattice lengths are the unstrained crystal's, and the bare levels the strained film's.", "bare_work_function_eV": 5.49}, "fit": "10 cells of WC(10-10) on 5 of MgCN₂(01-12), with [1-210] along [20-2-1], in 82.1 Å² and 240 atoms; the film is strained by +3.6% and −3.7% in the plane and +0.0% along its normal", "values": {"electron_barrier_eV": 3.0, "hole_barrier_eV": 2.03, "work_of_separation_J_per_m2": 0.74, "shortest_distance_across_A": 1.51, "interface_dipole_eV": 1.36}, "standard_errors": {}, "definitions": {"electron_barrier_eV": "The substrate's conduction edge less the Fermi level.", "hole_barrier_eV": "The Fermi level less the substrate's valence edge.", "work_of_separation_J_per_m2": "The energy to part the interface into two relaxed slabs, with the film still strained.", "shortest_distance_across_A": "The shortest distance between an atom of the substrate and one of the film.", "interface_dipole_eV": "How far joining raises the film's levels against the substrate's, from where a common vacuum level puts them."}, "search": ["the learned potential PET-MAD, with D3's dispersion, relaxed 32 placings, and has a work of separation of 0.47 J/m² for this one", "MgCN₂ ends, before relaxing and in one cell of its face, in N, MgC at 0.5 Å, N at 0.9 Å, N at 2.6 Å", "WC ends, before relaxing and in one cell of its face, in C, W at 0.8 Å, C at 2.5 Å"], "other_endings": [], "bonding": "shortest distance across 1.51 Å (C–N, the film's atom first); contacts within 1.17 times their covalent radii and 0.7 Å of both atoms' shortest: C–N 2.4 per nm² at 1.51–1.53 Å, C–Mg 3.7 per nm² at 2.38–2.52 Å", "structure": {"cell_A": [[3.243, 5.064, 0.0], [-12.971, 5.064, 0.0], [0.0, 0.0, 43.2]], "symbols": "N Mg C N N Mg C N N Mg C N N Mg C N N Mg C N N Mg C N N Mg C N N Mg C N N Mg C N N Mg C N N Mg C N N Mg C N N Mg C N N Mg C N N Mg C N N Mg C N N Mg C N N Mg C N N Mg C N N Mg C N N Mg C N N Mg C N N Mg C N N Mg C N N Mg C N N Mg C N N Mg C N N Mg C N N Mg C N N Mg C N N Mg C N N Mg C N N Mg C N N Mg C N N Mg C N W C W C W C W C W C W C W C W C W C W C W C W C W C W C W C W C W C W C W C W C W C W C W C W C W C W C W C W C W C W C W C W C W C W C W C W C W C W C W C W C W C W C W C W C W C W C W C W C W C W C", "substrate_atoms": 140, "positions_from_the_learned_potential_A": [[-8.11, 7.54, 6.97], [-6.49, 8.85, 7.41], [-8.11, 6.38, 7.3], [-8.11, 5.2, 7.66], [-6.49, 8.62, 9.54], [-11.35, 4.95, 9.91], [-9.73, 7.47, 9.96], [-9.73, 6.33, 10.37], [-11.35, 4.58, 12.09], [-9.73, 5.98, 12.54], [-8.11, 8.51, 12.54], [-8.11, 7.37, 12.99], [-6.49, 5.62, 14.7], [-8.11, 7.01, 15.15], [-9.73, 4.48, 15.15], [-9.73, 8.41, 15.6], [-8.11, 6.66, 17.31], [-9.73, 8.05, 17.76], [-8.11, 5.52, 17.76], [-8.11, 9.45, 18.21], [-6.48, 7.72, 19.96], [-8.12, 9.1, 20.34], [-9.74, 6.55, 20.4], [-9.74, 5.41, 20.84], [-8.14, 8.57, 22.53], [-9.79, 5.0, 23.02], [-8.26, 7.59, 23.2], [-8.36, 6.51, 23.84], [-4.87, 7.54, 6.97], [-6.49, 3.78, 7.41], [-4.86, 6.38, 7.3], [-4.86, 5.2, 7.66], [-6.49, 3.56, 9.54], [-8.11, 4.95, 9.91], [-6.49, 7.47, 9.96], [-6.49, 6.33, 10.37], [-8.11, 4.58, 12.09], [-6.49, 5.98, 12.54], [-8.11, 3.44, 12.54], [-4.86, 7.37, 12.99], [-3.24, 5.62, 14.7], [-4.86, 7.01, 15.15], [-6.49, 4.48, 15.15], [-6.49, 8.41, 15.6], [-4.86, 6.66, 17.31], [-6.49, 8.05, 17.76], [-4.86, 5.52, 17.76], [-8.11, 4.38, 18.21], [-6.49, 2.66, 19.95], [-8.11, 4.06, 20.38], [-6.5, 6.58, 20.4], [-6.53, 5.44, 20.84], [-8.1, 3.83, 22.63], [-6.41, 5.05, 23.07], [-4.86, 7.68, 22.85], [-4.88, 6.5, 23.05], [-4.87, 2.48, 6.97], [-3.24, 3.78, 7.41], [-1.62, 6.38, 7.3], [-1.62, 5.2, 7.66], [-3.24, 3.56, 9.54], [-4.87, 4.95, 9.91], [-3.24, 7.47, 9.96], [-3.24, 6.33, 10.37], [-4.86, 4.58, 12.09], [-3.24, 5.98, 12.54], [-4.86, 3.44, 12.54], [-4.86, 2.3, 12.99], [-0.0, 5.62, 14.7], [-4.86, 1.95, 15.15], [-3.24, 4.48, 15.15], [-6.49, 3.34, 15.6], [-1.62, 6.66, 17.31], [-6.49, 2.99, 17.76], [-1.62, 5.52, 17.76], [-4.86, 4.38, 18.21], [-3.24, 2.61, 19.93], [-4.88, 4.04, 20.35], [-3.24, 6.56, 20.32], [-3.23, 5.4, 20.68], [-4.81, 3.74, 22.54], [-3.28, 5.19, 22.83], [-4.83, 2.54, 22.79], [-1.59, 6.42, 23.02], [-11.35, 7.54, 6.97], [-9.73, 8.85, 7.41], [-11.35, 6.38, 7.3], [-11.35, 5.2, 7.66], [-9.73, 8.62, 9.54], [1.62, 4.95, 9.91], [-0.0, 2.41, 9.96], [-0.0, 1.26, 10.37], [1.62, 4.58, 12.09], [-0.0, 0.91, 12.54], [1.62, 3.44, 12.54], [-11.35, 7.37, 12.99], [-9.73, 5.62, 14.7], [-11.35, 7.01, 15.15], [-9.73, 9.55, 15.15], [0.0, 3.34, 15.6], [-11.35, 6.66, 17.31], [-0.0, 2.99, 17.76], [-11.35, 5.52, 17.76], [1.62, 4.38, 18.21], [-9.73, 7.69, 19.96], [1.63, 4.04, 20.39], [-0.0, 1.49, 20.41], [-0.02, 0.36, 20.87], [1.65, 3.8, 22.67], [0.01, 0.07, 23.1], [1.65, 2.58, 22.88], [-11.32, 6.46, 23.04], [-1.62, 2.48, 6.97], [-0.0, 3.78, 7.41], [-1.62, 1.31, 7.3], [1.62, 5.2, 7.66], [-0.0, 3.56, 9.54], [-1.62, 4.95, 9.91], [-3.24, 2.41, 9.96], [-0.0, 6.33, 10.37], [-1.62, 4.58, 12.09], [-0.0, 5.98, 12.54], [-1.62, 3.44, 12.54], [-1.62, 2.3, 12.99], [-0.0, 0.56, 14.7], [-1.62, 1.95, 15.15], [-0.0, 4.48, 15.15], [-3.24, 3.34, 15.6], [-1.62, 1.59, 17.31], [-3.24, 2.99, 17.76], [1.62, 5.52, 17.76], [-1.62, 4.38, 18.21], [0.01, 2.62, 19.96], [-1.6, 4.04, 20.3], [-3.22, 1.48, 20.38], [0.05, 5.41, 20.84], [-1.65, 3.63, 22.45], [-0.0, 5.07, 23.07], [-1.68, 2.65, 23.14], [-1.7, 1.62, 23.85], [-6.6, 6.95, 36.23], [-6.93, 8.98, 35.51], [-5.79, 8.22, 33.8], [-7.74, 7.71, 32.95], [-6.6, 6.95, 31.27], [-6.92, 8.98, 30.44], [-5.79, 8.22, 28.75], [-7.73, 7.71, 27.91], [-6.58, 6.97, 26.22], [-6.9, 8.99, 25.46], [-8.22, 4.42, 36.23], [-8.55, 6.45, 35.51], [-7.41, 5.69, 33.8], [-9.36, 5.18, 32.95], [-8.22, 4.42, 31.27], [-8.55, 6.45, 30.44], [-7.42, 5.69, 28.75], [-9.36, 5.19, 27.9], [-8.21, 4.42, 26.21], [-8.53, 6.49, 25.33], [-8.87, 8.47, 36.23], [-12.44, 5.43, 35.51], [-11.3, 4.67, 33.8], [-10.01, 9.23, 32.95], [-8.87, 8.47, 31.27], [-12.44, 5.43, 30.44], [-11.3, 4.67, 28.75], [-10.0, 9.23, 27.95], [-8.85, 8.52, 26.22], [-12.48, 5.43, 25.54], [-10.49, 5.94, 36.23], [-10.82, 7.96, 35.51], [-9.68, 7.21, 33.8], [-11.63, 6.7, 32.95], [-10.49, 5.94, 31.27], [-10.82, 7.96, 30.44], [-9.68, 7.2, 28.75], [-11.63, 6.69, 27.93], [-10.51, 5.91, 26.2], [-10.79, 7.95, 25.72], [1.83, 4.93, 36.23], [-1.74, 1.89, 35.51], [-0.6, 1.13, 33.8], [0.69, 5.69, 32.95], [1.83, 4.93, 31.27], [-1.74, 1.89, 30.44], [-0.6, 1.12, 28.75], [0.69, 5.68, 27.91], [1.82, 4.89, 26.24], [-1.74, 1.83, 25.35], [0.21, 2.39, 36.23], [-0.12, 4.42, 35.51], [1.02, 3.66, 33.8], [-0.93, 3.15, 32.95], [0.21, 2.39, 31.27], [-0.11, 4.42, 30.44], [1.02, 3.65, 28.75], [-0.93, 3.14, 27.91], [0.22, 2.39, 26.22], [-0.11, 4.41, 25.44], [-0.44, 6.44, 36.23], [-4.01, 3.41, 35.51], [-2.87, 2.65, 33.8], [-4.82, 2.14, 32.95], [-0.44, 6.44, 31.27], [-4.01, 3.41, 30.44], [-2.87, 2.64, 28.75], [-4.82, 2.13, 27.94], [-0.46, 6.41, 26.21], [-3.98, 3.38, 25.65], [-2.06, 3.91, 36.23], [-2.39, 5.94, 35.51], [-1.25, 5.18, 33.8], [-3.2, 4.67, 32.95], [-2.06, 3.91, 31.27], [-2.38, 5.94, 30.44], [-1.25, 5.17, 28.75], [-3.2, 4.66, 27.95], [-2.05, 3.92, 26.21], [-2.41, 5.93, 25.7], [-5.95, 2.9, 36.23], [-6.28, 4.93, 35.51], [-5.14, 4.17, 33.8], [-7.09, 3.66, 32.95], [-5.95, 2.9, 31.27], [-6.28, 4.93, 30.44], [-5.14, 4.16, 28.76], [-7.09, 3.67, 27.95], [-5.94, 2.92, 26.24], [-6.29, 4.94, 25.5], [-4.33, 5.43, 36.23], [-4.66, 7.46, 35.51], [-3.52, 6.7, 33.8], [-5.47, 6.19, 32.95], [-4.33, 5.43, 31.27], [-4.65, 7.46, 30.44], [-3.52, 6.7, 28.76], [-5.47, 6.19, 27.95], [-4.35, 5.4, 26.25], [-4.65, 7.46, 25.75]], "relaxed_positions_A": [[-8.11, 7.54, 6.97], [-6.49, 8.85, 7.41], [-8.11, 6.38, 7.3], [-8.11, 5.2, 7.66], [-6.49, 8.62, 9.54], [-11.35, 4.95, 9.91], [-9.73, 7.47, 9.96], [-9.73, 6.33, 10.37], [-11.35, 4.58, 12.09], [-9.73, 5.98, 12.54], [-8.11, 8.51, 12.54], [-8.11, 7.37, 12.99], [-6.49, 5.62, 14.7], [-8.11, 7.01, 15.15], [-9.73, 4.48, 15.15], [-9.73, 8.41, 15.6], [-8.11, 6.66, 17.31], [-9.73, 8.05, 17.76], [-8.11, 5.52, 17.76], [-8.11, 9.45, 18.21], [-6.49, 7.73, 19.95], [-8.12, 9.1, 20.35], [-9.74, 6.55, 20.38], [-9.74, 5.41, 20.83], [-8.15, 8.6, 22.56], [-9.79, 5.01, 23.01], [-8.26, 7.6, 23.23], [-8.37, 6.52, 23.86], [-4.87, 7.54, 6.97], [-6.49, 3.78, 7.41], [-4.86, 6.38, 7.3], [-4.86, 5.2, 7.66], [-6.49, 3.56, 9.54], [-8.11, 4.95, 9.91], [-6.49, 7.47, 9.96], [-6.49, 6.33, 10.37], [-8.11, 4.58, 12.09], [-6.49, 5.98, 12.54], [-8.11, 3.44, 12.54], [-4.86, 7.37, 12.99], [-3.24, 5.62, 14.7], [-4.86, 7.01, 15.15], [-6.49, 4.48, 15.15], [-6.49, 8.41, 15.6], [-4.86, 6.66, 17.31], [-6.49, 8.05, 17.76], [-4.86, 5.52, 17.76], [-8.11, 4.38, 18.21], [-6.49, 2.66, 19.94], [-8.1, 4.06, 20.39], [-6.5, 6.58, 20.39], [-6.52, 5.44, 20.83], [-8.09, 3.85, 22.61], [-6.39, 5.05, 23.11], [-4.86, 7.7, 22.84], [-4.88, 6.52, 23.05], [-4.87, 2.48, 6.97], [-3.24, 3.78, 7.41], [-1.62, 6.38, 7.3], [-1.62, 5.2, 7.66], [-3.24, 3.56, 9.54], [-4.87, 4.95, 9.91], [-3.24, 7.47, 9.96], [-3.24, 6.33, 10.37], [-4.86, 4.58, 12.09], [-3.24, 5.98, 12.54], [-4.86, 3.44, 12.54], [-4.86, 2.3, 12.99], [0.0, 5.62, 14.7], [-4.86, 1.95, 15.15], [-3.24, 4.48, 15.15], [-6.49, 3.34, 15.6], [-1.62, 6.66, 17.31], [-6.49, 2.99, 17.76], [-1.62, 5.52, 17.76], [-4.86, 4.38, 18.21], [-3.24, 2.61, 19.93], [-4.87, 4.04, 20.38], [-3.23, 6.56, 20.32], [-3.22, 5.4, 20.7], [-4.81, 3.75, 22.56], [-3.27, 5.2, 22.87], [-4.81, 2.54, 22.8], [-1.56, 6.42, 23.04], [-11.35, 7.54, 6.97], [-9.73, 8.85, 7.41], [-11.35, 6.38, 7.3], [-11.35, 5.2, 7.66], [-9.73, 8.62, 9.54], [1.62, 4.95, 9.91], [-0.0, 2.41, 9.96], [-0.0, 1.26, 10.37], [1.62, 4.58, 12.09], [0.0, 0.91, 12.54], [1.62, 3.44, 12.54], [-11.35, 7.37, 12.99], [-9.73, 5.62, 14.7], [-11.35, 7.01, 15.15], [-9.73, 9.55, 15.15], [0.0, 3.34, 15.6], [-11.35, 6.66, 17.31], [0.0, 2.99, 17.76], [-11.35, 5.52, 17.76], [1.62, 4.38, 18.21], [-9.73, 7.69, 19.94], [1.63, 4.04, 20.4], [-0.0, 1.49, 20.4], [-0.02, 0.36, 20.86], [1.66, 3.81, 22.64], [0.01, 0.09, 23.09], [1.66, 2.59, 22.85], [-11.33, 6.46, 23.03], [-1.62, 2.48, 6.97], [-0.0, 3.78, 7.41], [-1.62, 1.31, 7.3], [1.62, 5.2, 7.66], [-0.0, 3.56, 9.54], [-1.62, 4.95, 9.91], [-3.24, 2.41, 9.96], [-0.0, 6.33, 10.37], [-1.62, 4.58, 12.09], [0.0, 5.98, 12.54], [-1.62, 3.44, 12.54], [-1.62, 2.3, 12.99], [0.0, 0.56, 14.7], [-1.62, 1.95, 15.15], [0.0, 4.48, 15.15], [-3.24, 3.34, 15.6], [-1.62, 1.59, 17.31], [-3.24, 2.99, 17.76], [1.62, 5.52, 17.76], [-1.62, 4.38, 18.21], [0.01, 2.63, 19.95], [-1.6, 4.04, 20.32], [-3.21, 1.48, 20.38], [0.05, 5.41, 20.84], [-1.65, 3.62, 22.48], [-0.0, 5.04, 23.11], [-1.67, 2.64, 23.16], [-1.69, 1.6, 23.87], [-6.61, 6.96, 36.21], [-6.94, 8.98, 35.5], [-5.8, 8.22, 33.79], [-7.75, 7.72, 32.94], [-6.61, 6.96, 31.25], [-6.94, 8.98, 30.42], [-5.8, 8.23, 28.74], [-7.74, 7.72, 27.89], [-6.58, 6.97, 26.22], [-6.91, 9.02, 25.45], [-8.24, 4.42, 36.21], [-8.56, 6.45, 35.5], [-7.42, 5.69, 33.79], [-9.37, 5.19, 32.94], [-8.24, 4.42, 31.25], [-8.56, 6.45, 30.42], [-7.42, 5.7, 28.74], [-9.37, 5.2, 27.89], [-8.22, 4.42, 26.22], [-8.53, 6.49, 25.36], [-8.88, 8.48, 36.21], [-12.45, 5.44, 35.5], [-11.32, 4.68, 33.79], [-10.02, 9.24, 32.94], [-8.88, 8.48, 31.25], [-12.45, 5.44, 30.42], [-11.31, 4.68, 28.74], [-10.02, 9.24, 27.94], [-8.87, 8.52, 26.22], [-12.5, 5.43, 25.56], [-10.51, 5.94, 36.21], [-10.83, 7.97, 35.5], [-9.69, 7.21, 33.79], [-11.64, 6.7, 32.94], [-10.51, 5.94, 31.25], [-10.83, 7.97, 30.42], [-9.69, 7.21, 28.74], [-11.64, 6.7, 27.92], [-10.52, 5.93, 26.21], [-10.79, 7.95, 25.69], [1.82, 4.93, 36.21], [-1.75, 1.89, 35.5], [-0.61, 1.13, 33.79], [0.68, 5.69, 32.94], [1.82, 4.93, 31.25], [-1.75, 1.89, 30.42], [-0.61, 1.13, 28.74], [0.68, 5.69, 27.9], [1.82, 4.9, 26.25], [-1.74, 1.85, 25.38], [0.2, 2.4, 36.21], [-0.13, 4.42, 35.5], [1.01, 3.67, 33.79], [-0.94, 3.16, 32.94], [0.2, 2.4, 31.25], [-0.13, 4.42, 30.42], [1.0, 3.66, 28.74], [-0.94, 3.15, 27.89], [0.21, 2.41, 26.22], [-0.11, 4.42, 25.42], [-0.45, 6.45, 36.21], [-4.02, 3.41, 35.5], [-2.88, 2.65, 33.79], [-4.83, 2.15, 32.94], [-0.45, 6.45, 31.25], [-4.02, 3.41, 30.42], [-2.88, 2.65, 28.74], [-4.83, 2.14, 27.92], [-0.48, 6.44, 26.21], [-3.99, 3.39, 25.61], [-2.07, 3.92, 36.21], [-2.4, 5.94, 35.5], [-1.26, 5.19, 33.79], [-3.21, 4.68, 32.94], [-2.07, 3.92, 31.25], [-2.4, 5.94, 30.42], [-1.26, 5.18, 28.74], [-3.21, 4.67, 27.93], [-2.08, 3.94, 26.21], [-2.43, 5.92, 25.63], [-5.97, 2.9, 36.21], [-6.29, 4.93, 35.5], [-5.15, 4.17, 33.79], [-7.1, 3.67, 32.94], [-5.97, 2.9, 31.25], [-6.29, 4.93, 30.42], [-5.15, 4.17, 28.75], [-7.09, 3.68, 27.93], [-5.96, 2.92, 26.23], [-6.3, 4.95, 25.48], [-4.34, 5.44, 36.21], [-4.67, 7.46, 35.5], [-3.53, 6.7, 33.79], [-5.48, 6.2, 32.94], [-4.34, 5.44, 31.25], [-4.67, 7.46, 30.42], [-3.53, 6.7, 28.75], [-5.48, 6.2, 27.93], [-4.34, 5.43, 26.25], [-4.65, 7.49, 25.69]], "largest_force_eV_per_A": 0.067}, "run_times": ["structure search with the learned potential PET-MAD and D3 (240 atoms): 1,020 s on 16 vCPUs (AMD EPYC).", "r²SCAN+rVV10 potentials and edges of a bulk crystal in our DFT code (4 atoms): 4 s on 16 vCPUs (AMD EPYC).", "HSE06 band edges of a bulk crystal in our DFT code (4 atoms): 6 s on 16 vCPUs (AMD EPYC).", "r²SCAN+rVV10 relaxation of a slab in our DFT code, 3 runs (100 to 240 atoms): 114 to 855 s each on 16 vCPUs (AMD EPYC, Intel Xeon).", "r²SCAN+rVV10 single point of a slab in our DFT code (240 atoms): 407 s on 60 vCPUs (AMD EPYC).", "r²SCAN+rVV10 single point of a slab in our DFT code, 2 runs (100 to 140 atoms): 129 to 190 s each on 16 vCPUs (AMD EPYC)."]}